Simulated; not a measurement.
{"formula": "Hf2Zn2C", "space_group": "R-3m", "property": "plasma frequency and Fermi velocity", "method": {"name": "r²SCAN", "program": "The DFT code and BoltzTraP2 26.3.1", "known_error": "In our tests on 28 metals, its plasma frequencies missed the measured ones by 13% in the median and were mostly too high, most of all in the magnets Fe and FeSn, at 1.7 and 2.6 times the measured."}, "notes": ["BoltzTraP2 interpolated the bands from 264 irreducible k-points. The sums over the Fermi surface are at 300 K, without spin–orbit coupling. The plasma frequency is Drude's, unscreened. All electrons are taken to have one mean free path λ, which isn't calculated. Correlations that make electrons heavier are left out."], "values": {"plasma_frequency_eV": 3.51, "rms_fermi_velocity_1e5_m_per_s": 5.23, "resistivity_times_mean_free_path_1e-16_ohm_m2": 22.1, "lowest_plasma_frequency_eV": 2.35, "highest_plasma_frequency_eV": 3.96, "resistivity_times_mean_free_path_along_best_axis_1e-16_ohm_m2": 17.9, "resistivity_times_mean_free_path_along_worst_axis_1e-16_ohm_m2": 41.9}, "structure": {"cell": {"a": 3.223, "c": 26.854}, "sites": [["Hf", "6c", 0, 0, 0.3805], ["Zn", "6c", 0, 0, 0.1317], ["C", "3a", 0, 0, 0]], "relaxed_in": "r²SCAN", "starting_structure": "a guess, made by putting other elements into a known structure and scaling its cell"}, "ground_state": {"method": "r²SCAN", "program": "dft", "energy_above_hull_meV_per_atom": 172, "magnetic_order": "none"}, "notes_on_the_results": {"notes": ["The plasma frequency is 3.96 eV in the ab plane and 2.35 along c, with a root mean square of 3.51. On their own k-mesh, these sums have 0.28 states per eV and atom at the Fermi level.", "The resistivity times λ is 17.9 × 10⁻¹⁶ Ω m² in the ab plane and 41.9 along c, with a harmonic mean of 22.1."]}, "run_times": {"this_property": ["r²SCAN single point with band energies, 3 runs (5 atoms, 675 k-points): from 6 s (bands at 111 k-points) to 13 s (bands at 320 k-points) on 4 vCPUs (AMD EPYC), summing to 28 s.", "BoltzTraP2, band interpolation and Boltzmann transport, 2 runs (5 atoms, 3 bands): 4 s (111 irreducible k-points) and 6 s (264 irreducible k-points) on 4 vCPUs.", "Together these used 2.5 vCPU-minutes."]}}